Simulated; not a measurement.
{"formula": "YAgAs2", "space_group": "Pnma", "property": "plasma frequency and Fermi velocity", "method": {"name": "r²SCAN", "program": "The DFT code and BoltzTraP2 26.3.1", "known_error": "In our tests on 28 metals, its plasma frequencies missed the measured ones by 13% in the median and were mostly too high, most of all in the magnets Fe and FeSn, at 1.7 and 2.6 times the measured."}, "notes": ["BoltzTraP2 interpolated the bands from 840 irreducible k-points. The sums over the Fermi surface are at 300 K, without spin–orbit coupling. The plasma frequency is Drude's, unscreened. All electrons are taken to have one mean free path λ, which isn't calculated. Correlations that make electrons heavier are left out."], "values": {"plasma_frequency_eV": 2.43, "rms_fermi_velocity_1e5_m_per_s": 6.29, "resistivity_times_mean_free_path_1e-16_ohm_m2": 57.7, "lowest_plasma_frequency_eV": 0.72, "highest_plasma_frequency_eV": 3.49, "resistivity_times_mean_free_path_along_best_axis_1e-16_ohm_m2": 30.5, "resistivity_times_mean_free_path_along_worst_axis_1e-16_ohm_m2": 534}, "structure": {"cell": {"a": 21.078, "b": 3.95, "c": 3.969}, "sites": [["Y", "4c", 0.1133, 0.25, 0.2327], ["Ag", "4c", 0.25, 0.25, 0.7316], ["As", "4c", 0.0015, 0.25, 0.7078], ["As", "4c", 0.3427, 0.25, 0.2323]], "relaxed_in": "r²SCAN", "starting_structure": "a guess, made by putting other elements into another crystal's structure, and relaxing or resizing it with learned potentials"}, "ground_state": {"method": "r²SCAN", "program": "dft", "energy_above_hull_meV_per_atom": 44, "magnetic_order": "none"}, "notes_on_the_results": {"notes": ["The plasma frequency is 3.49 eV along b, 2.24 along c and 0.72 along a, with a root mean square of 2.43. On their own k-mesh, these sums have 0.12 states per eV and atom at the Fermi level.", "The resistivity times λ is 30.5 × 10⁻¹⁶ Ω m² along b, 57.8 along c and 534 along a, with a harmonic mean of 57.7."]}, "run_times": {"this_property": ["r²SCAN single point with band energies, 7 runs (16 atoms, 144 k-points): from 17 s (bands at 60 k-points) to 67 s (bands at 840 k-points) on 16 vCPUs (AMD EPYC), summing to 4.3 min.", "BoltzTraP2, band interpolation and Boltzmann transport, 4 runs (16 atoms, 8 bands): from 5 s (60 irreducible k-points) to 8 s (840 irreducible k-points) on 4 vCPUs (AMD EPYC), summing to 23 s.", "Together these used 70 vCPU-minutes."]}}